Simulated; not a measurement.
{"property": "ideal shear strength", "host": "AlAs", "host_structure": "zinc-blende", "load": "shear on (1 1 1) along [1 1 -2]", "hydrostatic_pressure_GPa": -2, "series": ["The ideal strength of zinc-blende AlAs in shear on (1 1 1) along [1 1 -2], by pressure"], "definition": "The crystal's (1 1 1) planes, whose normal is z, are sheared evenly towards [1 1 -2], which is x, with its atoms and the other five stresses relaxed. The pressure, which is negative in tension, is applied first and kept. Strains are from that state, and stresses are beyond it. The ideal strength is the first peak of the true stress against the engineering strain, along a path that keeps the cell's periodicity and the symmetry that the load leaves. It is an upper bound for a crystal with no defects, and real ones usually fail far below it.", "method": "r²SCAN, PBEsol and RPBE each relaxed the crystal and followed its own path, in VASP 6.6.1 (a patched build), in a cell of 2 atoms with 5,832 k-points and Gaussian smearing of 0.1 eV. All values are from plane waves to 600 eV and the PAW datasets Al and As_d. Stresses were corrected for the basis's Pulay stress. An optimiser of ours relaxed whatever the load's symmetry leaves free, until what was left should change the stress by about 1% or 0.02 GPa, though a point, even the peak, can be some 6% high where the crystal is about to give way. The highest point was then nudged, within that symmetry, and relaxed again more tightly. A fall of under 2% or 0.03 GPa isn't counted as a peak. The peak is the highest calculated point, so its strain can be off by half a step, and its stress can be about 2% low. HSE06 is a single point at r²SCAN's peak, on 125 k-points. Its stress is the slope of its energy along that path, with r²SCAN's change to the finer mesh added, so it only estimates its own peak. The runs had no spin, and at the highest stress a start from parallel moments found no lower state. r²SCAN's path was tested near its highest stress, and further back if it was unstable there. The test took the phonons by finite displacements (Phonopy), at the 16 wavevectors of a supercell of 32 atoms with 64 k-points, and long waves in every direction from the elastic constants under that stress. It misses instabilities at other wavevectors, and any that has healed by that strain. Wavevectors are in the conventional cell's reciprocal vectors. Gaps are those on the k-mesh. There is no spin–orbit coupling, zero-point motion or temperature.", "known_errors": "Values of this sort haven't been checked against measurements. In a sample of cases, a finer k-mesh with less smearing moved most peaks by under 1%, but several metals' by up to 7%. Where a curve pauses, the mesh can also decide whether that pause counts as the first peak, and so change the value severalfold. Single points in a second code, our DFT code, on the same structures gave most peak stresses within 2%, and all over 1 GPa within 6%. Where PBEsol's peak was estimated in the same way as HSE06's, as a test, it missed that functional's own by 1% at the median, but by over 10% in a few cases.", "doubts": ["Some of these results are doubtful; see the notes after them."], "peak_stress_GPa": {"r2SCAN": 7.3, "PBEsol": 5.19, "RPBE": 6.0, "HSE06": 7.09}, "agreement": "The methods span 2.11 GPa, or 33% of their mean size.", "strain_at_the_peak_percent": {"r2SCAN": 45.5, "PBEsol": 35.0, "RPBE": 38.5}, "how_the_path_ends": {"r2SCAN, PBEsol and RPBE": "The stress passes through a smooth peak."}, "earlier_instability": "In r²SCAN no tested phonon or long wave is clearly unstable at a strain of 38.5%, where the stress is 97% of its highest.", "unstrained_crystal": {"space_group": "F-43m (216)", "conventional_cell_to_which_the_indices_refer": {"r2SCAN": {"a_ang": 5.728}, "PBEsol": {"a_ang": 5.731}, "RPBE": {"a_ang": 5.834}}, "structure_r2SCAN": {"cell_ang": [[-1.169, 2.025, 3.307], [-1.169, -2.025, 3.307], [2.339, 0.0, 3.307]], "atoms_ang": ["Al 0.000 0.000 0.000", "As 0.000 0.000 2.480"]}}, "path_r2SCAN": {"columns": ["strain_percent", "stress_GPa", "enthalpy_meV_per_atom", "volume_change_percent", "strain_along_z_percent", "the_Al–As_bond_that_stretches_most_ang", "gap_eV"], "rows": ["0.0 | 0.0 | 0.0 | 0.0 | 0.0 | 2.48 | 1.85", "1.4 | 0.5 | 0.5 | 0.0 | 0.0 | 2.481 | 1.77", "3.5 | 1.21 | 3.2 | 0.0 | 0.0 | 2.481 | 1.65", "7.0 | 2.27 | 12.2 | -0.1 | 0.0 | 2.485 | 1.44", "10.5 | 3.19 | 26.5 | -0.3 | 0.0 | 2.489 | 1.24", "14.0 | 3.98 | 45.4 | -0.6 | 0.0 | 2.495 | 1.03", "17.5 | 4.66 | 68.3 | -1.0 | -0.1 | 2.503 | 0.82", "21.0 | 5.23 | 94.6 | -1.4 | -0.2 | 2.511 | 0.6", "24.5 | 5.73 | 123.9 | -2.0 | -0.4 | 2.52 | 0.38", "28.0 | 6.17 | 155.8 | -2.6 | -0.7 | 2.53 | 0.15", "31.5 | 6.57 | 189.8 | -3.4 | -1.0 | 2.542 | 0.0", "35.0 | 6.87 | 225.8 | -4.2 | -1.3 | 2.553 | 0.0", "38.5 | 7.07 | 263.1 | -5.2 | -1.7 | 2.563 | 0.0", "42.0 | 7.26 | 301.2 | -6.2 | -2.2 | 2.575 | 0.0", "45.5 | 7.3 | 339.8 | -7.5 | -2.7 | 2.584 | 0.0", "49.0 | 7.18 | 377.4 | -8.8 | -3.3 | 2.594 | 0.0", "52.5 | 6.75 | 412.3 | -10.2 | -3.7 | 2.604 | 0.0"]}, "tests_of_stability_r2SCAN": {"columns": ["strain_percent", "lowest_phonon", "stiffness_of_the_softest_long_wave_GPa"], "rows": ["38.5 | 2.12 THz at q = (0.5, 0, 0.5) | 4.1"]}, "path_PBEsol_strain_percent_and_stress_GPa": "0.0 0.0; 1.4 0.44; 3.5 1.06; 7.0 1.98; 10.5 2.77; 14.0 3.43; 17.5 3.97; 21.0 4.42; 24.5 4.77; 28.0 5.03; 31.5 5.15; 35.0 5.19; 38.5 5.11; 42.0 4.99", "path_RPBE_strain_percent_and_stress_GPa": "0.0 0.0; 1.4 0.44; 3.5 1.08; 7.0 2.04; 10.5 2.88; 14.0 3.6; 17.5 4.22; 21.0 4.73; 24.5 5.16; 28.0 5.51; 31.5 5.79; 35.0 5.95; 38.5 6.0; 42.0 5.97; 45.5 5.83", "at_the_highest_stress_r2SCAN": {"space_group": "Cm (8)", "stresses_xx_yy_zz_yz_xz_xy_GPa_tension_positive": [0.0, -0.01, 0.01, 0.0, 7.3, 0.0], "bonds_in_the_cell_with_their_lengths_unstrained_and_here_ang": ["1 Al–As: 2.48 to 2.58", "1 Al–As: 2.48 to 2.57", "2 Al–As: 2.48 to 2.46"], "structure": {"cell_ang": [[0.442, 2.12, 3.217], [0.442, -2.12, 3.217], [3.631, 0.0, 3.217]], "atoms_ang": ["Al -0.057 0.000 0.073", "As 1.185 0.000 2.340"]}}, "gaps_there_on_HSE06's_mesh_eV": {"HSE06": 0.0, "r2SCAN": 0.0}, "notes_on_the_results": {"doubts": ["HSE06's estimate is rough, since on its coarser k-mesh the same estimate of r²SCAN's own stress is 6% off.", "The peak is far out, so a distortion that the path forbids may well set in much earlier."]}, "run_times": ["r²SCAN relaxation of the crystal, in VASP, 2 runs (2 atoms): 80 to 198 s each on 16 vCPUs (AMD EPYC).", "r²SCAN relaxations along the path, in VASP, 4 runs (2 atoms): 468 to 1,683 s each on 16 vCPUs (AMD EPYC, Intel Xeon).", "r²SCAN single point at the peak, and a trial of moments, in VASP (2 atoms): 661 s on 16 vCPUs (AMD EPYC).", "HSE06 single point at the peak, in VASP (2 atoms): 278 s on 32 vCPUs (AMD EPYC).", "r²SCAN single point at the peak, in VASP (2 atoms): 22 s on 16 vCPUs (AMD EPYC).", "r²SCAN phonons and stiffness of the unstrained crystal, in VASP (32 atoms): 2,181 s on 32 vCPUs (AMD EPYC).", "r²SCAN phonons and stiffness of the strained crystal, in VASP (32 atoms): 13,380 s on 32 vCPUs (AMD EPYC).", "PBEsol relaxation of the crystal, in VASP (2 atoms): 24 s on 16 vCPUs (Intel Xeon).", "PBEsol relaxations along the path, in VASP, 2 runs (2 atoms): 338 to 1,211 s each on 16 vCPUs (AMD EPYC).", "RPBE relaxation of the crystal, in VASP (2 atoms): 41 s on 16 vCPUs (AMD EPYC).", "RPBE relaxations along the path, in VASP, 2 runs (2 atoms): 552 to 1,261 s each on 16 vCPUs (AMD EPYC)."]}